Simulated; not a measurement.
{"formula": "Cs2AgCmI6", "space_group": "Fm-3m", "property": "magnetic ordering temperature, exchange couplings and magnons", "method": {"name": "r²SCAN+rVV10 fit to collinear orders' energies, with a classical Monte Carlo", "program": "The DFT code and UppASD 6.0.2", "known_error": "Our tests had too few crystals with such spins to give its error."}, "notes": ["The couplings are from the energies of collinear orders, with the relaxed crystal held. 8 runs were made, in cells of up to 40 atoms. The k-meshes have 6 to 18 points.", "The Curie–Weiss temperature is much rougher than an ordering temperature, and can have the wrong sign where couplings compete.", "With the same couplings, quantum spins S would have mean-field and Curie–Weiss temperatures (S + 1)/S times as large as these classical ones.", "The remaining notes are on the crystal's structure and ground state.", "Nearly all the compounds of Cm from which the hull is built are copies of like elements' compounds, so a missing competing phase is likelier than usual.", "The gap of a halide in r²SCAN+rVV10 is typically 25 to 35% too narrow, by our tests.", "With spin–orbit coupling a gap in r²SCAN+rVV10 is usually too narrow, so it needn't be nearer the real one than the gap without.", "r²SCAN+rVV10 can choose the wrong magnetic order, or give one to a crystal that really has none."], "caution": "Some of these results are doubtful; see the notes after them.", "structure": {"cell": {"a": 12.055}, "sites": [["Cs", "8c", 0.25, 0.25, 0.25], ["Ag", "4a", 0, 0, 0], ["Cm", "4b", 0.5, 0.5, 0.5], ["I", "24e", 0.2473, 0, 0]], "relaxed_in": "r²SCAN+rVV10", "starting_structure": "a guess, made by putting other elements into another crystal's structure, with its cell estimated from like compounds, by learned potentials and a fit to DFT's volumes"}, "values": {"neel_temperature_K": null}, "ground_state": {"method": "r²SCAN+rVV10", "program": "dft", "energy_above_hull_meV_per_atom": 19, "magnetic_order": "antiferromagnetic"}, "notes_on_the_results": {"notes": ["The fit is too poor for any of the figures below to be given as a value. Such a misfit comes from couplings of more than two spins, from orbitals that are filled differently in different orders, or from longer couplings than could be fitted.", "They are fitted to E = −Σ J e·e over pairs of unit vectors, so a positive J favours parallel spins. There is 1 coupling, out to 8.5 Å, which takes in those of longer bonds. The fit misses the energies by 0.06 meV per spin, where those energies span 0.72 meV per spin. The spins are Cm 7.0 μB, by the orders' net moments. Spin–orbit coupling is left out, and the functional describes the f moments of Cm badly, so what follows may be far from the truth.", "The chief couplings in meV, each with the first atom's number of such neighbours and how their spins lie: Cm–Cm −0.09 (12 at 8.52 Å, 67% opposed).", "All of one atom's couplings add up to: Cm +0.35 meV. In such a sum each counts as positive where it favours this order. In the model, parallel spins lie 0.70 meV per spin above this order, with the structure held.", "In the model this order is stable against every small turn, so no spiral, canting or other order lies lower.", "In a classical Monte Carlo (UppASD) it orders at 0.45 K, against 1.4 K in mean field. In two directions or three the order has next to no stiffness against a slow twist, since its couplings are weak there, or cancel. The Monte Carlo's figure then rests on what little holds the order together, and on the shape of the sample that was simulated, so it isn't given as a value. Whether and where the real crystal orders would also depend on quantum fluctuations and on the anisotropy, which is left out. The Curie–Weiss temperature is −4.1 K for these classical spins.", "Magnons, by UppASD's linear spin-wave theory without anisotropy: their band is 0.20 meV wide, and long waves travel at 0.18 km/s in the fastest direction. The long waves' speed in the slowest direction couldn't be settled. But the long waves depend too much on distant couplings for that to be given as a value.", "The remaining notes are on the crystal's structure and ground state.", "The spins lie 8.5 Å or more apart and hardly couple, so they would be paramagnetic at all but the lowest temperatures.", "The ground state's band edges weren't searched for again with spin–orbit coupling, so its gap with that may be too wide."]}, "run_times": {"this_property": ["r²SCAN+rVV10 single point, 4 runs (20 atoms, spin-polarised): from 3.2 min (18 k-points) to 5.1 min (16 k-points) on 4 vCPUs (Intel Xeon), summing to 17 min.", "r²SCAN+rVV10 single point, 4 runs (40 atoms, spin-polarised): from 2.2 min (9 k-points) to 5.0 min (6 k-points) on 16 vCPUs (Intel Xeon), summing to 14 min.", "UppASD, classical Heisenberg Monte Carlo temperature scan with the model's ground state and spin waves (2 spins and 12 couplings per cell, supercells of some thousands of spins): 20 s on 16 vCPUs (AMD EPYC).", "Together these used 4.9 vCPU-hours."]}}